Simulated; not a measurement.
{"formula": "Fr2TlGdF6", "space_group": "Fm-3m", "property": "effective masses", "method": {"name": "r²SCAN without spin–orbit coupling or phonons, as the bare bands' conductivity masses, averaged over each edge's carriers at 300 K", "program": "The DFT code and BoltzTraP2 26.3.1", "known_error": "We have no test on magnets or on bands as narrow as its electrons', whose masses depend strongly on the functional, and whose real carriers often hop as small polarons."}, "notes": ["The distance to the next band is the least at one k-point, among the states within 0.1 eV of the edge.", "A density-of-states mass is that of one band with both spins which would hold as many carriers.", "Spin–orbit coupling on its heavy atoms can change the masses markedly.", "The moments are held in their order, which a real crystal may have lost at 300 K. Another order, even of nearly the same energy, can halve or double a heavy mass.", "Values are capped at 50 mₑ. A heavier mass is only rough, and the interpolation's noise can make it far too light.", "Coordinates of k are in the reciprocal axes of the conventional cell.", "The remaining notes are on the crystal's structure and ground state.", "Nearly all the compounds of Fr from which the hull is built are copies of like elements' compounds, so a missing competing phase is likelier than usual.", "Without spin–orbit coupling, the gap in r²SCAN of a halide of Tl or Pb is typically about 10% too narrow.", "With spin–orbit coupling a gap in r²SCAN is usually too narrow, so it needn't be nearer the real one than the gap without.", "r²SCAN can choose the wrong magnetic order, or give one to a crystal that really has none."], "caution": "Some of these results are doubtful; see the notes after them.", "values": {"electron_mass_mₑ": "over 50", "electron_density_of_states_mass_mₑ": 28, "effective_density_of_conduction_states_at_300_K_per_cm3": 3.8e+21, "conduction_bottom_at": "Γ", "distance_to_the_next_conduction_band_of_its_spin_eV": 0.05, "distance_to_the_conduction_bottom_of_the_other_spin_eV": 0.09, "hole_mass_mₑ": 1.0, "hole_density_of_states_mass_mₑ": 1.5, "effective_density_of_valence_states_at_300_K_per_cm3": 4.8e+19, "valence_top_at": "L", "distance_to_the_next_valence_band_of_its_spin_eV": 1.27, "distance_to_the_valence_top_of_the_other_spin_eV": 0.14}, "structure": {"cell": {"a": 9.773}, "sites": [["Fr", "8c", 0.25, 0.25, 0.25], ["Tl", "4a", 0, 0, 0], ["Gd", "4b", 0.5, 0.5, 0.5], ["F", "24e", 0.2737, 0, 0]], "relaxed_in": "r²SCAN", "starting_structure": "a guess, made by putting other elements into another crystal's structure, with its cell estimated from like compounds, by learned potentials and a fit to DFT's volumes"}, "ground_state": {"method": "r²SCAN", "program": "dft", "energy_above_hull_meV_per_atom": 4, "magnetic_order": "ferromagnetic", "kind_of_order_is_decided_in_this_method": false}, "notes_on_the_results": {"notes": ["Electrons, whose edge lies at Γ: 100 mₑ in all directions. Their density-of-states mass, that of one band with both spins which would hold as many carriers as all their valleys do, is 28.5 mₑ. At the edge's own wavevector, the next band of its spin lies 0.16 eV higher. Among the states within 0.1 eV of the edge, that vertical distance falls to about 0.05 eV. The other spin's edge lies about 0.09 eV higher.", "HSE06 puts the conduction bottom near k = (0.67, 0, 0), so the electrons' masses may differ from these.", "The conduction bottom is probably gadolinium's empty 4f level, as it chiefly was in 161 of the 162 similar crystals with such heavy electrons whose edges we analysed. The electrons' masses then depend strongly on where that level falls, and in one repeat a second code's was nearly three times as heavy.", "The remaining notes are on the crystal's structure and ground state.", "The magnetic order is undecided, since the lowest states are too close to rank with confidence.", "The gap depends on the order: in r²SCAN and on the same k-points, another state, with opposed spins and no net moment, has a gap that is 0.07 eV wider."]}, "run_times": {"this_property": ["r²SCAN single point with band energies, 2 runs (10 atoms, 6×6×6 k-mesh, spin-polarised): 78 s (bands at 1 k-point) and 1.7 min (bands at 16 k-points) on 4 vCPUs (Intel Xeon).", "r²SCAN single point with band energies, 8 runs (10 atoms, 6×6×6 k-mesh, spin-polarised): from 52 s (bands at 92 k-points) to 1.8 min (bands at 320 k-points) on 16 vCPUs (Intel Xeon), summing to 11 min.", "BoltzTraP2, band interpolation and Boltzmann transport (10 atoms, 11 bands, 268 irreducible k-points): 7 s on 4 vCPUs (AMD EPYC).", "Together these used 3.3 vCPU-hours."]}}